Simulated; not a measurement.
{"formula": "K2SnTe3O12", "space_group": "R-3m", "property": "effective masses", "method": {"name": "r²SCAN without spin–orbit coupling or phonons, as the bare bands' conductivity masses, averaged over each edge's carriers at 300 K", "program": "The DFT code and BoltzTraP2 26.3.1", "known_error": "We have no test on bands as narrow as its holes', whose masses depend strongly on the functional, and whose real carriers often hop as small polarons, while in our tests the electrons' masses of 12 semiconductors were 8% off HSE06's."}, "notes": ["A carrier's mass is the harmonic mean over directions.", "The distance to the next band is the least at one k-point, among the states within 0.1 eV of the edge.", "Coordinates of k are in the reciprocal axes of the conventional cell.", "The remaining notes are on the crystal's structure and ground state.", "The gap of an oxide of Zn, Cd, In or tetravalent Sn in r²SCAN is often half the real one."], "values": {"electron_mass_mₑ": 0.33, "electron_masses_by_direction_mₑ": {"in the ab plane": 0.33, "along c": 0.31}, "electron_density_of_states_mass_mₑ": 0.32, "effective_density_of_conduction_states_at_300_K_per_cm3": 4.5e+18, "conduction_bottom_at": "Γ", "distance_to_the_next_conduction_band_eV": 4.08, "hole_mass_mₑ": 3.6, "hole_masses_by_direction_mₑ": {"in the ab plane": 5.1, "along c": 2.3}, "hole_density_of_states_mass_mₑ": 9.9, "effective_density_of_valence_states_at_300_K_per_cm3": 7.9e+20, "valence_top_at": "near k = (0.28, 0, 1.28)", "distance_to_the_next_valence_band_eV": 0.0}, "structure": {"cell": {"a": 7.216, "c": 17.542}, "sites": [["K", "6c", 0, 0, 0.3702], ["Sn", "3a", 0, 0, 0], ["Te", "9d", 0.5, 0, 0.5], ["O", "18h", 0.1316, 0.8684, 0.1878], ["O", "18h", 0.1386, 0.8614, 0.9384]], "relaxed_in": "r²SCAN", "starting_structure": "a guess, made by putting other elements into another crystal's structure, and relaxing or resizing it with learned potentials"}, "ground_state": {"method": "r²SCAN", "program": "dft", "energy_above_hull_meV_per_atom": 0, "magnetic_order": "none"}, "run_times": {"this_property": ["r²SCAN single point with band energies, 2 runs (18 atoms, 50 k-points): 13 s (bands at 1 k-point) and 18 s (bands at 32 k-points) on 4 vCPUs (Intel Xeon).", "r²SCAN single point with band energies, 5 runs (18 atoms, 50 k-points): from 10 s (bands at 58 k-points) to 48 s (bands at 320 k-points) on 16 vCPUs (Intel Xeon), summing to 2.6 min.", "BoltzTraP2, band interpolation and Boltzmann transport (18 atoms, 5 bands, 509 irreducible k-points): 18 s on 4 vCPUs (Intel Xeon).", "Together these used 45 vCPU-minutes."]}}